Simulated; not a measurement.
{"material": "amorphous Mg₅₆Si₄₄ oxynitride with 39% N", "family": "silicate, aluminate and oxynitride glasses", "design": {"Al": 0, "Mg": 56, "Sr": 0, "La": 0, "Y": 0, "Sc": 0, "Ta": 0, "Ti": 0, "nitrogen": 39}, "nominal_atomic_percent": {"Mg": 25.4, "Si": 19.95, "O": 33.34, "N": 21.31}, "method": "One small cell of this glass, which a learned potential quenched from the melt. r²SCAN in the DFT code relaxed the atoms without spin, in a cell whose volume the potential had set, and HSE06 was run on the result. A gap lies between a cell's highest filled and lowest empty levels at Γ, so tail and defect states count. The formation energy is from the elements' crystals and O₂ and N₂ molecules, with no correction. The quench is many orders of magnitude faster than any real melt's, and the glass has no hydrogen or pores, so a deposited film may be denser or lighter. This composition may crystallise, unmix or lose nitrogen when it is really melted.", "check_against_measurements": "None of these values has been checked against measurements.", "atoms_in_the_cell": {"Mg": 20, "N": 16, "O": 26, "Si": 15}, "shows_crystalline_order": false, "formation_energy_ev_per_atom": -2.164, "r2scan_gap_ev": 2.996, "hse06_gap_ev": 3.869, "relaxation": {"converged": true, "steps": 5, "energy_change_ev": -0.077, "largest_force_left_ev_per_angstrom": 0.023}, "structure_from_the_learned_potential": {"cubic_cell_side_angstrom": 9.662, "positions_angstrom": {"Mg": [[5.536, 0.649, 1.633], [9.32, 4.446, 4.786], [3.266, 8.173, 4.02], [3.516, 8.201, 9.428], [1.329, 1.136, 2.478], [7.307, 7.897, 0.833], [0.601, 8.523, 1.088], [7.501, 7.598, 6.427], [5.491, 6.531, 8.202], [6.989, 3.239, 3.658], [4.586, 5.165, 4.762], [1.344, 7.17, 7.248], [0.963, 2.664, 7.86], [1.953, 0.412, 5.923], [6.699, 3.336, 9.27], [8.322, 0.225, 3.788], [6.087, 0.547, 8.19], [3.924, 3.106, 7.13], [5.192, 5.924, 1.607], [4.517, 1.239, 4.315]], "N": [[8.97, 3.511, 6.715], [7.283, 5.522, 7.604], [6.668, 6.808, 2.728], [1.152, 4.643, 1.386], [1.554, 4.172, 4.145], [3.819, 4.813, 2.701], [8.643, 3.788, 9.495], [9.003, 6.703, 1.19], [9.232, 1.988, 1.795], [0.456, 9.049, 3.132], [8.768, 9.398, 9.563], [8.339, 4.409, 2.751], [5.887, 8.367, 7.361], [6.264, 2.778, 7.193], [4.784, 7.227, 4.96], [0.56, 5.565, 8.274]], "O": [[7.765, 1.894, 4.858], [9.207, 8.123, 7.172], [5.448, 2.375, 2.812], [1.587, 8.012, 5.313], [1.835, 7.202, 0.241], [6.785, 1.51, 0.224], [5.325, 4.081, 0.735], [7.37, 9.652, 2.05], [7.987, 0.84, 7.26], [1.997, 0.326, 0.726], [3.366, 2.28, 1.523], [4.924, 9.119, 3.163], [4.082, 3.161, 5.044], [9.176, 6.519, 4.088], [6.529, 4.574, 5.065], [4.405, 0.443, 9.55], [2.076, 2.53, 6.302], [3.314, 7.683, 7.465], [4.742, 4.977, 7.013], [2.825, 2.446, 8.667], [7.184, 8.585, 4.711], [2.438, 1.446, 4.05], [5.233, 7.29, 0.3], [1.987, 6.714, 3.179], [3.901, 9.646, 5.764], [0.89, 0.649, 7.574]], "Si": [[2.455, 2.938, 4.794], [8.25, 6.112, 2.628], [8.183, 0.95, 0.937], [8.778, 4.7, 8.042], [4.515, 8.228, 6.422], [2.099, 5.043, 2.795], [7.794, 2.277, 6.458], [3.081, 1.383, 0.165], [0.708, 5.977, 0.296], [0.751, 7.638, 3.934], [9.255, 3.686, 1.435], [6.29, 4.459, 6.683], [5.969, 7.921, 3.861], [4.459, 3.422, 1.951], [9.18, 9.542, 7.938]]}}, "structure_relaxed_by_dft": {"cubic_cell_side_angstrom": 9.662, "positions_angstrom": {"Mg": [[5.541, 0.646, 1.627], [9.321, 4.44, 4.752], [3.262, 8.164, 4.029], [3.52, 8.184, 9.424], [1.299, 1.126, 2.47], [7.311, 7.899, 0.847], [0.587, 8.509, 1.085], [7.499, 7.623, 6.451], [5.507, 6.524, 8.21], [6.988, 3.249, 3.653], [4.579, 5.166, 4.771], [1.358, 7.178, 7.244], [0.959, 2.674, 7.87], [1.96, 0.432, 5.964], [6.724, 3.343, 9.276], [8.314, 0.222, 3.771], [6.111, 0.566, 8.195], [3.916, 3.099, 7.114], [5.214, 5.927, 1.61], [4.515, 1.241, 4.316]], "N": [[8.963, 3.513, 6.687], [7.273, 5.499, 7.626], [6.675, 6.823, 2.74], [1.145, 4.652, 1.384], [1.561, 4.17, 4.132], [3.832, 4.825, 2.706], [8.679, 3.743, 9.467], [9.0, 6.705, 1.185], [9.222, 1.986, 1.813], [0.442, 9.032, 3.112], [8.764, 9.392, 9.569], [8.331, 4.406, 2.73], [5.887, 8.387, 7.384], [6.264, 2.773, 7.196], [4.788, 7.231, 4.99], [0.559, 5.578, 8.264]], "O": [[7.744, 1.88, 4.853], [9.216, 8.133, 7.18], [5.435, 2.378, 2.804], [1.584, 8.001, 5.309], [1.83, 7.205, 0.241], [6.793, 1.519, 0.22], [5.35, 4.086, 0.746], [7.356, 9.654, 2.044], [7.994, 0.841, 7.26], [2.01, 0.318, 0.739], [3.337, 2.315, 1.511], [4.914, 9.11, 3.167], [4.07, 3.152, 5.027], [9.174, 6.513, 4.095], [6.51, 4.567, 5.067], [4.41, 0.44, 9.562], [2.061, 2.533, 6.288], [3.309, 7.702, 7.459], [4.736, 4.969, 7.003], [2.844, 2.424, 8.657], [7.176, 8.599, 4.724], [2.425, 1.435, 4.047], [5.241, 7.291, 0.305], [1.988, 6.723, 3.158], [3.905, 0.004, 5.773], [0.9, 0.645, 7.607]], "Si": [[2.447, 2.931, 4.783], [8.251, 6.109, 2.624], [8.183, 0.95, 0.939], [8.792, 4.692, 8.03], [4.524, 8.254, 6.44], [2.107, 5.047, 2.781], [7.789, 2.274, 6.456], [3.087, 1.377, 0.171], [0.708, 5.974, 0.284], [0.744, 7.63, 3.929], [9.262, 3.675, 1.422], [6.287, 4.451, 6.686], [5.974, 7.908, 3.885], [4.454, 3.432, 1.938], [9.182, 9.548, 7.949]]}}, "run_times": ["a learned potential's quench at 7 K/ps in LAMMPS, 4 melts to a run, 4 runs (397 to 401 atoms): 5,883 to 5,968 s each on 4 vCPUs (AMD EPYC).", "a learned potential's quench of 6 small cells in LAMMPS (84 atoms): 330 s on 4 vCPUs (AMD EPYC).", "r²SCAN relaxation, 6 runs (77 to 84 atoms): 32 to 41 s each on 16 vCPUs (AMD EPYC).", "r²SCAN single point, 6 runs (77 to 84 atoms): 8 to 10 s each on 16 vCPUs (AMD EPYC, Intel Xeon).", "HSE06 single point, 6 runs (77 to 84 atoms): 13 to 23 s each on 16 vCPUs (AMD EPYC, Intel Xeon)."]}